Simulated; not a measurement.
{"property": "nucleation of a metal on a surface: a small cluster, flat against heaped", "metal": "Cu", "atoms": 6, "substrate": "bare Si₀.₅Ge₀.₅(100), with buckled dimers (p(2×2))", "series": ["Cu clusters on bare Si₀.₅Ge₀.₅(100), with buckled dimers (p(2×2)), by the number of atoms", "Clusters of 6 atoms on bare Si₀.₅Ge₀.₅(100), with buckled dimers (p(2×2)), by the metal", "Clusters of 6 Cu atoms, by the substrate"], "slab": "The slab was cut from the bulk crystal, with 7 atomic layers and an H-capped back. The lowest 2 layers and their H are held. Its cell has 72 atoms. The alloy is one random arrangement, with each layer half Ge and every dimer Si–Ge, whereas Ge gathers at a real face.", "method": "Plane-wave PAW DFT, with a dipole correction, a 2×2 k-mesh shifted off Γ and 0.03 eV of Gaussian smearing, from which the energies are extrapolated to none. r²SCAN+rVV10 (cutoff 510 eV) chose the structures. PBEsol (510 eV) and rev-vdW-DF2 (510 eV) relaxed those again wherever they give a value, with no wider search. All are on r²SCAN+rVV10's lattice. HSE06+D3(BJ) (510 eV) gives single points on r²SCAN+rVV10's structures. In the DFT code each final energy had a search for lower electronic states with collinear spins, which doesn't try every magnetic order. There is no spin–orbit, zero-point or thermal term, and no vibrations were calculated. The free atom is in each method's lowest state, which needn't be the real atom's.", "search": "The learned potentials PET-MAD-S v1.6.0 and PET-OMat-S v1.0.0 (with D3) and a third one relaxed 550 random, grown and altered starts, and any that split or came within 4.3 Å of its periodic image was dropped. r²SCAN+rVV10 at 450 eV on a 1×1 k-mesh shifted off Γ began to relax 26 of their low structures, and went on with 8, of which 3 had the full settings. A potential also chose some of the relaxations' steps, but every structure here ends on DFT's own forces (at most 0.06 eV/Å, or 0.08 in the other relaxed methods).", "definitions": "A cluster is heaped if an atom sits on top of others, or stands over 1.2 Å above one and clearly further from the slab, so an upright one counts. Any other is called flat, and can be tilted, puckered or even three-dimensional. Either may be a saddle. One under which a bond of the slab has parted counts apart, as reacted. Reactions, alloying and defects weren't searched for. But for their difference, the energies are of the lower of flat and heaped, and a positive binding is a gain.", "known_errors": "This method missed our own marks against measurements. In r²SCAN+rVV10, dimers' binding on metals had a median error of 47% (0.09 eV; always guessing the measured median gives 34%), too strong in 6 of 14, with the right sign in 10 of 11 changes over 0.1 eV. Lone atoms' binding, nearly all on metals, had a median error of 26% (0.53 eV; always guessing the measured median gives 15%), too strong in 21 of 26, with the right sign in 48 of 62 changes over 0.1 eV. Whether the flat cluster of six is the lower gave the observed wetting in 50 of 59 pairs, and wrongly said 'wets' in 9 and 'does not wet' in 0, while guessing that metals alone are wetted gets 50. No nitride, silica or passivated face was among these. A search of twice the effort from another seed, on 25 random pairs of this sort, ended over 0.1 eV lower for 8 of 129 structures and as much higher for 1 (by at most 1.2 eV, or 11% of that one's binding against free atoms). It found 6 forms that the first hadn't, and missed 3. With a denser mesh (and a metal one layer thicker) or a wider sheet, the binding per atom of 12 clusters of four against free atoms moved by at most 0.09 eV (2%). Heaped less flat moved by at most 0.11 eV (10% of its mean size), but for one case whose new search missed the lowest heap, by 2.0 eV.", "doubts": ["Some of these results are doubtful; see the notes after them."], "note": "Its heaped form reaches 2.8 Å deeper than the flat one, into the surface or a hollow of it, and so isn't a mound on top.", "energies_eV": {"heaped less flat, for the whole cluster (positive if flat is lower)": {"r²SCAN+rVV10": 0.25, "PBEsol": 0.05, "HSE06+D3(BJ)": 0.33}, "binding per atom, against lone adatoms": {"r²SCAN+rVV10": 0.46, "PBEsol": 0.59, "rev-vdW-DF2": 0.6, "HSE06+D3(BJ)": 0.48}, "binding of the last atom, against a lone adatom": {"r²SCAN+rVV10": 0.59, "PBEsol": 0.78, "rev-vdW-DF2": 0.8}, "energy per atom over the bulk metal": {"r²SCAN+rVV10": 0.59, "PBEsol": 0.56, "rev-vdW-DF2": 0.54}, "binding per atom, against free atoms": {"r²SCAN+rVV10": 3.54, "PBEsol": 3.52, "rev-vdW-DF2": 3.06, "HSE06+D3(BJ)": 3.03}, "binding against two clusters, of 4 and 2 atoms": {"r²SCAN+rVV10": 0.56, "PBEsol": 0.71, "rev-vdW-DF2": 0.43, "HSE06+D3(BJ)": 0.19}, "binding against two clusters, of 3 and 3 atoms": {"r²SCAN+rVV10": 0.53, "PBEsol": 0.9, "rev-vdW-DF2": 0.74}}, "agreement_on_the_sign": {"heaped less flat, for the whole cluster (positive if flat is lower)": "too close to tell, as a value is within 0.05 eV of zero", "binding per atom, against lone adatoms": "all 4 methods agree"}, "changes_of_form": ["In rev-vdW-DF2 the heaped cluster reacted with the surface."], "structures_in_r²SCAN+rVV10": {"surface_cell_ang": [[11.07, 0.0], [0.0, 11.07]], "flat": {"shape": "planar", "raised_atoms": 0, "distances_between_neighbours_ang": [2.37, 2.37, 2.41, 2.41, 2.41, 2.44, 2.47, 2.47], "each_atom's_nearest_in_the_slab_ang": ["Si 2.37, Ge 2.37, Si 2.49", "Si 2.36, Si 2.38, Ge 2.46", "Si 2.49, Ge 2.55", "Si 2.46, Ge 2.57", "Si 2.30, Ge 2.53, Ge 2.64", "Si 2.40, Ge 2.45, Ge 2.46"], "heights_over_the_clean_slab's_highest_atom_but_H_ang": [0.51, 0.49, 0.7, 0.46, 0.63, 0.53], "largest_move_of_a_slab_atom_but_H_ang": 0.89, "bader_charge_e": 0.06, "atoms'_Hirshfeld_moments_muB": [0.0, 0.0, 0.0, 0.0, 0.0, 0.0], "moment_of_the_cell_muB": 0.0, "highest_filled_and_lowest_empty_level_on_the_mesh_from_the_vacuum_eV": [-4.86, -4.58], "binding_within_the_cluster_lifted_off_and_frozen_eV": 10.32, "binding_of_that_frozen_cluster_to_the_slab_eV": 10.93, "distance_to_its_periodic_image_ang": 6.5, "atoms_from_its_middle_ang": ["Cu 2.79 1.02 -0.05", "Cu -0.10 -1.83 -0.06", "Cu 0.49 0.50 0.15", "Cu -2.43 -2.41 -0.09", "Cu 1.11 2.83 0.08", "Cu -1.87 -0.11 -0.02"], "nearest_slab_atoms_ang": ["Si 1.16 5.02 -0.60", "Si 0.42 -2.47 -2.28", "Si 3.31 0.40 -2.27", "Ge 5.12 1.08 -0.49", "Si 1.98 -1.13 -1.00", "Si -4.05 -0.71 -0.82", "Ge -1.21 2.07 -0.92", "Ge -2.49 0.37 -2.35", "Ge -0.64 -4.13 -0.75", "Ge 0.46 3.34 -2.32"]}, "heaped": {"shape": "three-dimensional", "raised_atoms": 1, "distances_between_neighbours_ang": [2.43, 2.43, 2.46, 2.46, 2.47, 2.47, 3.2], "each_atom's_nearest_in_the_slab_ang": ["Si 2.41, Ge 2.53", "Si 2.36, Si 2.37, Ge 2.46, Si 2.46, Ge 2.50, Ge 2.51", "Si 2.31, Si 2.42, Ge 2.53", "Si 2.35, Ge 2.38, Si 2.42", "Si 2.32, Si 2.40, Ge 2.58", "Ge 2.40, Ge 2.42, Si 2.44"], "heights_over_the_clean_slab's_highest_atom_but_H_ang": [0.67, -2.31, 0.49, 0.53, 0.49, 0.58], "largest_move_of_a_slab_atom_but_H_ang": 0.94, "bader_charge_e": -0.15, "atoms'_Hirshfeld_moments_muB": [0.0, 0.0, 0.0, 0.0, 0.0, 0.1], "moment_of_the_cell_muB": 0.0, "highest_filled_and_lowest_empty_level_on_the_mesh_from_the_vacuum_eV": [-4.87, -4.77], "binding_within_the_cluster_lifted_off_and_frozen_eV": 9.05, "binding_of_that_frozen_cluster_to_the_slab_eV": 11.94, "distance_to_its_periodic_image_ang": 6.5, "atoms_from_its_middle_ang": ["Cu 0.15 -0.15 0.60", "Cu -0.69 0.67 -2.38", "Cu -0.49 -2.52 0.41", "Cu -2.21 -0.74 0.46", "Cu 2.52 0.52 0.41", "Cu 0.73 2.21 0.50"], "nearest_slab_atoms_ang": ["Si -0.72 -4.70 -0.32", "Si 4.70 0.76 -0.36", "Si -2.79 -0.23 -1.76", "Si -1.44 1.43 -0.28", "Ge -4.53 -0.97 -0.01", "Si 3.07 -0.20 -1.80", "Ge 0.27 2.85 -1.77", "Ge 1.06 4.56 0.03", "Si 0.16 -3.07 -1.85", "Si -1.28 -1.63 -3.02", "Ge 0.14 -0.25 -4.55", "Ge 1.66 1.21 -3.08", "Ge 1.75 -1.78 -0.48"]}}, "states_in_HSE06+D3(BJ)": {"flat": {"moment_of_the_cell_muB": 0.0, "highest_filled_and_lowest_empty_level_on_the_mesh_from_the_vacuum_eV": [-4.81, -4.36]}, "heaped": {"moment_of_the_cell_muB": 0.0, "highest_filled_and_lowest_empty_level_on_the_mesh_from_the_vacuum_eV": [-4.89, -4.59]}, "clean slab": {"band_edges_from_the_vacuum_on_a_2x2_mesh_through_Gamma_eV": [-5.41, -4.6]}, "D3's_part_of_heaped_less_flat_which_can_jump_with_coordination_eV": -0.19}, "lone_adatom": {"binding_against_the_free_atom_eV": {"r²SCAN+rVV10": 3.08, "PBEsol": 2.92, "rev-vdW-DF2": 2.46, "HSE06+D3(BJ)": 2.55}, "in_r²SCAN+rVV10": {"each_atom's_nearest_in_the_slab_ang": ["Si 2.21, Ge 2.31, Si 2.46"], "heights_over_the_clean_slab's_highest_atom_but_H_ang": [0.69], "largest_move_of_a_slab_atom_but_H_ang": 0.65, "bader_charge_e": -0.01, "atoms'_Hirshfeld_moments_muB": [0.0], "moment_of_the_cell_muB": 1.0, "highest_filled_and_lowest_empty_level_on_the_mesh_from_the_vacuum_eV": [-5.02, -4.52]}}, "free_atom's_unpaired_electrons": {"r²SCAN+rVV10": 1.0, "PBEsol": 1.0, "rev-vdW-DF2": 1.0, "HSE06+D3(BJ)": 1.0}, "bulk_metal_cohesive_energy_eV": {"r²SCAN+rVV10": 4.14, "PBEsol": 4.08, "rev-vdW-DF2": 3.6}, "clean_slab_in_r²SCAN+rVV10": {"band_edges_from_the_vacuum_on_a_2x2_mesh_through_Gamma_eV": [-5.27, -4.82]}, "other_runs": "Those of the lone adatom, the clean slab and the other references are in this pair's record of two atoms, and each smaller cluster's in its own.", "notes_on_the_results": {"doubts": ["An atom of the heaped cluster of 5 lies 2.1 Å below the slab's highest atom but H, and so in the surface or a hollow of it.", "An atom of the heaped cluster lies 2.3 Å below the slab's highest atom but H, and so in the surface or a hollow of it.", "The lowest cluster of 5 lies at another depth than this size's, by over 1.5 Å. So a binding that counts from such a one includes a change of place, and can be large and of either sign.", "With 5 Cu a reacted structure lies lower in r²SCAN+rVV10, so the intact ones that the energies use are only metastable.", "The program questioned the state or energy of the clean slab in HSE06+D3(BJ) (dispersion_reference_change)."]}, "run_times": ["relaxations with a learned potential, and not DFT, 5 runs (78 atoms): 1 to 20 s each on one shared H100.", "search for a cluster's structures on the learned potential PET-MAD-S v1.6.0 (78 atoms): 964 s on 8 vCPUs (AMD EPYC).", "search for a cluster's structures on the learned potential PET-OMat-S v1.0.0 (78 atoms): 465 s on 8 vCPUs (AMD EPYC).", "r²SCAN+rVV10 points of a first look at a cluster, in the DFT code, 11 runs (78 atoms): 78 to 444 s each on 8 vCPUs (AMD EPYC, AMD EPYC 9755, Intel Xeon).", "r²SCAN+rVV10 points of a first look at a cluster (first steps chosen on PET-MAD-S v1.6.0, corrected to them), in the DFT code, 9 runs (78 atoms): 95 to 418 s each on 8 vCPUs (AMD EPYC, AMD EPYC 9755, Intel Xeon).", "r²SCAN+rVV10 points of a first look at a cluster (first steps chosen on PET-OMat-S v1.0.0, corrected to them), in the DFT code, 6 runs (78 atoms): 109 to 315 s each on 8 vCPUs (AMD EPYC, AMD EPYC 9755, Intel Xeon).", "r²SCAN+rVV10 points that relax a cluster (first steps chosen on PET-OMat-S v1.0.0, corrected to them), in the DFT code, 2 runs (78 atoms): 39 to 110 s each on 8 vCPUs (AMD EPYC 9755, Intel Xeon).", "r²SCAN+rVV10 points that relax a cluster, in the DFT code, 3 runs (78 atoms): 34 to 147 s each on 8 vCPUs (AMD EPYC, AMD EPYC 9755, Intel Xeon).", "r²SCAN+rVV10 points that relax a cluster (first steps chosen on PET-MAD-S v1.6.0, corrected to them), in the DFT code, 3 runs (78 atoms): 36 to 234 s each on 8 vCPUs (AMD EPYC, AMD EPYC 9755).", "r²SCAN+rVV10 points that relax a cluster, with the search for lower states (first steps chosen on PET-OMat-S v1.0.0, corrected to them), in the DFT code, 2 runs (78 atoms): 391 to 856 s each on 16 vCPUs (Intel Xeon).", "r²SCAN+rVV10 points that relax a cluster, with the search for lower states (first steps chosen on PET-MAD-S v1.6.0, corrected to them), in the DFT code (78 atoms): 457 s on 16 vCPUs (Intel Xeon 6975P-C).", "PBEsol points that relax a cluster, with the search for lower states (first steps chosen on PET-OMat-S v1.0.0, corrected to them), in the DFT code, 2 runs (78 atoms): 223 to 244 s each on 16 vCPUs (AMD EPYC, Intel Xeon 6975P-C).", "rev-vdW-DF2 points that relax a cluster, with the search for lower states (first steps chosen on PET-OMat-S v1.0.0, corrected to them), in the DFT code, 2 runs (78 atoms): 313 to 316 s each on 16 vCPUs (AMD EPYC 9755, Intel Xeon).", "HSE06+D3(BJ) single point of a cluster on its slab, with the search for lower states, in the DFT code, 2 runs (78 atoms): 41 to 52 s each on one H100.", "r²SCAN+rVV10 single points of a cluster lifted off its slab, with the search for lower states, in the DFT code, 2 runs (6 atoms): 97 to 141 s each on 8 vCPUs (AMD EPYC)."]}